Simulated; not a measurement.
{"reaction": "RhH(PF3)4 + H → Rh(PF3)4 + H2", "what": "Abstraction in the gas: H takes H from Rh.", "about": "One reaction of two uncharged molecules in the gas. The first is a precursor for atomic layer or chemical vapour deposition, a fragment of one or the product of its earlier exchanges, and the other a co-reactant, etchant, by-product or radical that it may meet. Such reactions run where doses overlap, and are only analogues of those on a surface. The reaction was listed by rule, so the same pair may react faster in another way, and its molecules may never have been made. Each is taken as a monomer, though some, such as BH3 and many of Al's, dimerise. Formulas show which atoms are joined, and no multiple bonds.", "method": {"program": "PySCF 2.15.1, in Gaussian basis sets with density fitting. Elements beyond Kr have scalar-relativistic core potentials, and lighter ones no relativity.", "search": "The learned potential OrbMol-v2 searched each molecule's shapes, conformers and spins. It sought the path from random guesses with the bonds half made, and by drawing the free molecules together, and followed each saddle down on both sides. Isomers of one complex are taken to interconvert freely.", "structures": "The lowest few forms of each molecule and the lowest path's saddles were relaxed in ωB97X-D3(BJ), in def2-TZVP with def2-SVP on C and H. So were that path's intermediates, and the reactants' complex and the deepest one where the potential binds them by over 34 kJ/mol, in one whole spin. That functional also gave the harmonic vibrations (by finite differences), the dipoles, the Mayer bond orders and the Hirshfeld charges, whose free atoms are spherical, spin-restricted Hartree–Fock ones.", "energies": "Single points on those structures in def2-TZVPD, with no counterpoise correction. ωB97M-V is the main method, and each molecule has the spin that is lowest in it. Open shells are unrestricted, and so is a singlet saddle, pair's complex or molecule with a partly filled d shell, where ωB97X-D3(BJ) finds that lower. Those states were tested for stability only in that functional, from which the others start. The d⁰ molecules of Cr, Ru and Os were tested too, unless a doubt says otherwise, but are taken as open shells only where all four functionals prefer that by 8 kJ/mol or more, since exact exchange favours it. Other singlet molecules are restricted and untested. r²SCAN has no exact exchange, and usually puts barriers too low. Spin–orbit coupling is left out, but for the levels of free O, OH and halogen atoms, which are from separate first-order PBE0 runs in our DFT code.", "thermal_terms": "Ideal gases at 1 bar, of rigid rotors with unscaled harmonic vibrations, each in one conformer. The entropy of modes under about 100 cm⁻¹ is damped by Grimme's formula. All the methods share these terms.", "rates": "Transition-state theory from the free reactants over each saddle, with Eckart's tunnelling. That is in series with their meeting, as hard spheres 5 Å across, and with the products' parting, by detailed balance with such a meeting (or for a single product, with its falling apart at kT/h). They're forward rates, in the limit of high pressure, with any complex in a steady state. An error of 10 kJ/mol changes one eightfold at 300 °C. The shared entropies' error can be tenfold too, and isn't in the spread."}, "known_errors": ["Against measurements on small molecules, ωB97M-V missed three of our five marks. Its reaction enthalpies are off by 7 kJ/mol on average (8%) in 27 cases with no transition metal, which passed, and by 20 (24%) in 14 with one, which missed. Its 16 rates of abstraction are off threefold on average, which passed. Its 12 other rates are off twentyfold, and their changes between like cases by 106%, which missed. The worst are its only two of transition metals: Ti(NMe2)4 with NH3 is ten million times too slow, for no known reason, and Fe(CO)4 with H2, which changes spin, 20,000 times too fast. Its 20 activation energies are off by 7 kJ/mol (42%), which missed. In that order CCSD(T), which lacks that Ti case, is off by 6%, 16%, elevenfold, eightfold and 21%. Four more cases have no calculated rate. Nearly all the rates are of silanes and germanes, and none is of Mo, W, Ru, Rh or Ir, nor of an exchange between centres, a silylation, an addition to an oxo or a transfer of O.", "In 47 random cases with a rate, most of them small, a separate search from other random starts gave one over ten times higher in 1 (2%), by 300,000 times, and over ten times lower in 2.", "DFT refines only the potential's lowest saddle for a stage, unless that fails. "], "molecules": {"RhH(PF3)4": {"spin": "singlet", "reacting_bonds": ["Rh–H 1.59 Å, order 0.77"], "charges_e": ["Rh -0.02"], "dipole_D": 0.47, "symmetry_number": 3}, "H": {"spin": "doublet", "dipole_D": 0.0, "symmetry_number": 1}, "Rh(PF3)4": {"spin": "doublet", "charges_e": ["Rh -0.02"], "dipole_D": 0.02, "symmetry_number": 3}, "H2": {"spin": "singlet", "reacting_bonds": ["H–H 0.76 Å, order 1.00"], "dipole_D": 0.0, "symmetry_number": 2}}, "reaction_enthalpy_at_298_K_kJ_mol": {"ωB97M-V": -112.6, "PW6B95-D3(BJ)": -121.9, "PBE0-D3(BJ)": -106.4, "r²SCAN-D4": -114.4, "range": "15.5 kJ/mol, 14% of their mean size", "signs": "agree"}, "of_which_zero_point_kJ_mol": 3.7, "reaction_entropy_at_298_K_J_mol_K": 35.0, "ωB97M-V_reaction_free_energy_at_1_bar_kJ_mol": {"100 °C": -125.6, "200 °C": -129.0, "300 °C": -132.3, "400 °C": -135.6}, "paths": [{"whole_spin": "doublet", "tries": 176, "path": "The lowest found. A lower one may exist.", "stages": [{"saddle_between": "the reactants' complex and the products' complex, by descents on the potential, whose saddle is like this one", "imaginary_mode_cm-1": "472i", "enthalpy_over_the_free_reactants_at_298_K_kJ_mol": {"ωB97M-V": 2.7, "PW6B95-D3(BJ)": -3.4, "PBE0-D3(BJ)": -6.1, "r²SCAN-D4": -14.7, "range": "17.4 kJ/mol, of values near zero", "signs": "differ"}, "of_which_zero_point_kJ_mol": -0.3, "entropy_at_298_K_J_mol_K": -84.9, "parting": ["Rh–H 1.61 Å, order 0.70"], "forming": ["H–H 1.66 Å, order 0.07"], "charge_on_the_first_reactants_atoms_e": -0.03, "spin_on_them": 0.17, "structure_Å": "Rh 0.00 0.00 0.00; F 3.01 -1.20 -0.40; P 2.03 -0.60 0.66; F 2.16 -1.70 1.75; F 2.97 0.47 1.27; F -2.05 -0.02 2.54; P -0.77 0.66 1.96; F 0.14 0.56 3.23; F -1.24 2.14 2.13; F 0.10 3.01 -1.26; P 0.59 1.54 -1.46; F 0.16 1.39 -2.95; F 2.11 1.85 -1.70; F 0.28 -3.20 -0.67; P -0.67 -1.96 -0.77; F -1.95 -2.61 -0.16; F -1.06 -2.09 -2.27; H -1.47 0.44 -0.48; H -3.00 0.87 -0.96"}]}], "rates": {"°C": [100, 200, 300, 400], "log10_rate_constant_cm3_per_molecule_and_s": {"ωB97M-V": [-11.2, -11.0, -10.9, -10.7], "PW6B95-D3(BJ)": [-10.4, -10.4, -10.3, -10.3], "PBE0-D3(BJ)": [-10.0, -10.1, -10.1, -10.1], "r²SCAN-D4": [-9.0, -9.2, -9.4, -9.5], "range": [2.2, 1.8, 1.5, 1.2]}, "ωB97M-V_log10_chance_per_collision": [-2.5, -2.4, -2.3, -2.2], "ωB97M-V_limited_at_300_°C_by": "a saddle", "ωB97M-V_tunnelling_factor_at_the_highest_saddle": [1.1, 1.1, 1.0, 1.0]}, "run_times": ["search over shapes, conformers and spins, with the learned potential OrbMol-v2, 3 runs (2 to 18 atoms): 12 to 80 s each on 4 vCPUs (AMD EPYC, Intel Xeon).", "ωB97X-D3(BJ) relaxations and vibrations, and single points in four functionals, in PySCF, 2 runs (17 to 18 atoms): 2,967 to 9,308 s each on 32 vCPUs (AMD EPYC).", "ωB97X-D3(BJ) relaxations and vibrations, and single points in four functionals, in PySCF, 2 runs (1 to 2 atoms): 3 to 8 s each on 4 vCPUs (AMD EPYC).", "search for a reaction's path, with the learned potential OrbMol-v2, 2 runs (19 atoms): 411 to 494 s each on 16 vCPUs (AMD EPYC).", "ωB97X-D3(BJ) saddle search and vibrations, and single points in four functionals, in PySCF (19 atoms): 7,900 s on 32 vCPUs (Intel Xeon).", "ωB97X-D3(BJ) relaxation of a complex, in PySCF (19 atoms): 4,704 s on 32 vCPUs (AMD EPYC)."]}